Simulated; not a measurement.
{"material": "I4mm Pb₂ZrTiO₆(110) [perovskite (100)] on Fm-3m MgS(100)", "family": "junctions of semiconductors and insulators", "design": {"substrate": "MgS", "film": "Pb2ZrTiO6", "fit": 1}, "method": "One abrupt interface between two stoichiometric slabs in vacuum, at 0 K, with the film strained to the substrate. Indices are on the axes of each space group's standard setting. Each crystal was relaxed beforehand in r²SCAN+rVV10 in VASP. The learned potential PET-MAD ranked its faces and endings, and with D3 chose the arrangement, and but for magnetic metals and some other magnets set the film's thinning and inner displacements and each slab's far face, which DFT holds as they are. r²SCAN+rVV10 in our DFT code (PAW, 480 eV, dipole correction) relaxed up to 6 Å on each side of the interface, and the same atoms of each slab alone, for up to three pairs of endings. The values are those of the pair with the highest work of separation less the cost of its two cuts, which is the potential's less what the bare slabs gain in DFT. Band edges are those of the unstrained bulk crystals in HSE06, plus any spin–orbit shift, lined up by the atoms' potentials in each slab's middle, and followed to the interface along any field there. The spin–orbit shifts of Pb₂ZrTiO₆ are HSE06's own, on that build. They're how far the whole zone's edges move, against the mean potential, when the coupling is turned on.", "check_against_measurements": {"summary": "The valence offsets were compared with published measurements on 103 pairs, whatever face was measured, and the conduction offsets on 40, many of them derived from measured gaps. They were 0.91 and 0.93 eV off (root mean square). Half of the valence offsets were within 0.38 eV, but 19 missed by over 1 eV, and the worst by 3.9 eV. Sorted afterwards, those with a face that is said to be made neutral by a partly filled plane, or with a warning of a field, did no better than predicting no change, and those with a gap of over 6 eV were about 1.2 eV off. The work and the dipole are unchecked. About a fifth of the library was added after this comparison: most of its magnets, ordered alloys and semimetals, every crystal of over 24 atoms, and those with Pr, Nd or a noble gas.", "properties": {"valence offset": {"bar": "missed, with a mean error in a change of 0.92 eV, against a bar of 0.35 and 1.76 for predicting no change", "least_change_taken_as_resolved": "0.95 eV"}, "conduction offset": {"bar": "missed, with a mean error in a change of 0.70 eV, against a bar of 0.35 and 1.42 for predicting no change", "least_change_taken_as_resolved": "0.95 eV"}}}, "known_limit": "Our DFT code often warns that a k-mesh, which is shifted off Γ, lacks the crystal's symmetry. For 107 bulk crystals with that warning, the HSE06 gaps were within 0.1 eV of VASP's. Its effect on the slabs is untested.", "warnings": ["Pb₂ZrTiO₆ is a small ordered cell, which stands for a crystal whose mixed atoms are usually disordered. Its gap and band edges may differ from a random one's by a few tenths of an eV.", "Nothing tests how far the two crystals would react in time, or whether this interface could be grown. Other faces, endings or oxygen contents can give very different values."], "caution": "Some of these results are doubtful; see the notes after them.", "substrate": {"formula": "MgS", "space_group": "Fm-3m", "lattice_lengths_A": [5.18, 5.18, 5.18], "face": "(100)", "cells_in_the_ending": 1, "outer_planes_before_relaxing": "MgS, MgS at 2.6 Å", "on_the_relaxed_bare_face": "each element's outermost atom lies at a depth of 0.0 Å for S and 0.2 Å for Mg", "hse06_gap_eV": 3.83, "r2scan_rvv10_gap_without_spin_orbit_coupling_eV": 3.46, "spin_orbit_coupling_included": false, "bare_ionisation_energy_eV": 5.99, "bare_electron_affinity_eV": 2.16}, "film": {"formula": "Pb2ZrTiO6", "space_group": "I4mm", "lattice_lengths_A": [5.683, 5.683, 8.287], "face": "(110)", "cells_in_the_ending": 1, "outer_planes_before_relaxing": "ZrTiO₄, Pb₂O₂ at 2.0 Å", "on_the_relaxed_bare_face": "each element's outermost atom lies at a depth of 0.0 Å for O, 0.3 Å for Zr, 0.4 Å for Ti and 1.6 Å for Pb", "note": "The lattice lengths are the unstrained crystal's, and the bare levels the strained film's.", "hse06_gap_eV": 3.11, "r2scan_rvv10_gap_without_spin_orbit_coupling_eV": 2.58, "spin_orbit_coupling_included": true, "bare_ionisation_energy_eV": 6.14, "bare_electron_affinity_eV": 3.03}, "fit": "2 cells of Pb₂ZrTiO₆(110) on 5 of MgS(100), with [001] along [01-3], in 67.1 Å² and 170 atoms; the film is strained by +1.9% and −1.2% in the plane and −0.1% along its normal", "values": {"valence_offset_eV": -0.76, "conduction_offset_eV": -1.49, "work_of_separation_J_per_m2": 0.77, "shortest_distance_across_A": 2.12, "interface_dipole_eV": -0.62, "alignment": "staggered (type II), with the lower conduction edge in Pb₂ZrTiO₆ and the higher valence edge in MgS"}, "standard_errors": {}, "definitions": {"valence_offset_eV": "The film's valence edge less the substrate's.", "conduction_offset_eV": "The film's conduction edge less the substrate's.", "work_of_separation_J_per_m2": "The energy to part the interface into two relaxed slabs, with the film still strained.", "shortest_distance_across_A": "The shortest distance between an atom of the substrate and one of the film.", "interface_dipole_eV": "How far joining raises the film's levels against the substrate's, from where a common vacuum level puts them."}, "search": ["the learned potential PET-MAD, with D3's dispersion, relaxed 32 placings of 2 pairs of endings, and has a work of separation of 0.82 J/m² for this one", "MgS ends, before relaxing and in one cell of its face, in MgS, MgS at 2.6 Å", "Pb₂ZrTiO₆ ends, before relaxing and in one cell of its face, in ZrTiO₄, Pb₂O₂ at 2.0 Å", "Pb₂ZrTiO₆'s indices are on its ordered cell's axes, and its (110) is the (100) face of its parent perovskite"], "other_endings": ["in the same DFT with Pb₂ZrTiO₆ ending in Pb₂O₂, ZrTiO₄ at 2.1 Å, which ranks 0.41 J/m² behind: valence offset −0.13 eV, conduction offset −0.86 eV, dipole −0.55 eV and work of separation 0.40 J/m², with a bare ionisation energy of 5.58 eV for Pb₂ZrTiO₆ and O–Mg nearest across (its joined cell's furthest atom, of Mg, moved 0.80 Å; less sure, for a slab that may have changed form)"], "bonding": "shortest distance across 2.12 Å (O–Mg, the film's atom first); contacts within 1.17 times their covalent radii and 0.7 Å of both atoms' shortest: O–Mg 6.0 per nm² at 2.12–2.17 Å, Zr–S 3.0 per nm² at 2.71–2.72 Å, Ti–S 3.0 per nm² at 2.77–2.81 Å", "structure": {"cell_A": [[3.663, 7.326, 0.0], [-7.326, 3.663, 0.0], [0.0, 0.0, 50.4]], "symbols": "Mg S Mg S Mg S Mg S Mg S Mg S Mg S Mg S Mg S Mg S Mg S Mg S Mg S Mg S Mg S Mg S Mg S Mg S Mg S Mg S Mg S Mg S Mg S Mg S Mg S Mg S Mg S Mg S Mg S Mg S Mg S Mg S Mg S Mg S Mg S O Pb Pb O Zr Ti O O O O O Pb Pb O Zr Ti O O O O O Pb Pb O Zr Ti O O O O O Pb Pb O Zr Ti O O O O O Pb Pb O Zr Ti O O O O O Pb Pb O Zr Ti O O O O O Pb Pb O Zr Ti O O O O O Pb Pb O Zr Ti O O O O O Pb Pb O Zr Ti O O O O O Pb Pb O Zr Ti O O O O", "substrate_atoms": 70, "positions_from_the_learned_potential_A": [[-0.0, 7.32, 7.29], [-1.83, 5.49, 7.11], [-1.83, 5.49, 9.72], [-3.66, 7.32, 9.8], [-3.66, 3.66, 12.36], [-1.83, 5.49, 12.36], [-1.83, 5.49, 14.95], [-0.0, 3.66, 14.95], [-3.66, 3.66, 17.54], [-1.83, 5.49, 17.54], [-1.8, 5.46, 20.15], [-3.66, 3.66, 20.08], [-3.66, 3.68, 22.55], [-1.79, 5.29, 22.78], [-3.67, 3.66, 7.29], [-1.83, 9.15, 7.11], [-1.83, 9.16, 9.72], [-3.66, 10.99, 9.8], [-3.66, 7.33, 12.36], [-1.83, 9.16, 12.36], [-1.83, 9.16, 14.95], [-0.0, 7.33, 14.95], [-3.66, 7.33, 17.54], [-1.83, 9.16, 17.54], [-1.86, 9.2, 20.15], [-3.59, 7.32, 20.15], [-3.52, 7.59, 22.78], [-1.88, 9.41, 22.81], [-3.67, 7.32, 7.29], [-5.5, 5.49, 7.11], [-5.49, 5.49, 9.72], [-0.0, 3.66, 9.8], [0.0, 0.0, 12.36], [-5.49, 5.49, 12.36], [-5.49, 5.49, 14.95], [-3.66, 3.66, 14.95], [0.0, 0.0, 17.54], [-5.49, 5.49, 17.54], [-5.46, 5.54, 20.13], [0.01, 0.06, 20.14], [3.42, 7.34, 22.76], [-5.3, 5.57, 22.75], [3.66, 7.32, 7.29], [1.83, 5.49, 7.11], [1.83, 5.49, 9.72], [-0.0, 7.32, 9.8], [-0.0, 3.66, 12.36], [1.83, 5.49, 12.36], [1.83, 5.49, 14.95], [-3.66, 7.33, 14.95], [-0.0, 3.66, 17.54], [1.83, 5.49, 17.54], [1.83, 5.5, 20.09], [-0.01, 3.61, 20.14], [0.23, 3.65, 22.76], [1.85, 5.48, 22.5], [-0.0, 3.66, 7.29], [-1.83, 1.83, 7.11], [-1.83, 1.83, 9.72], [-3.66, 3.66, 9.8], [-0.0, 7.33, 12.36], [-1.83, 1.83, 12.36], [-1.83, 1.83, 14.95], [-0.0, 0.0, 14.95], [-0.0, 7.33, 17.54], [-1.83, 1.83, 17.54], [-1.86, 1.8, 20.13], [-0.06, 7.34, 20.16], [-0.06, 7.01, 22.8], [-2.02, 1.77, 22.77], [0.62, 7.94, 43.29], [-4.02, 3.99, 43.24], [0.06, 2.35, 43.21], [-0.53, 4.61, 43.18], [0.97, 8.4, 41.32], [-0.95, 4.73, 41.34], [-1.94, 2.93, 41.44], [0.39, 6.16, 41.2], [-2.52, 5.71, 41.38], [0.77, 3.29, 41.24], [-0.82, 4.45, 39.35], [0.0, 2.19, 39.27], [-3.77, 3.99, 39.19], [0.96, 8.14, 39.23], [-0.92, 4.72, 37.28], [0.89, 8.41, 37.28], [0.15, 6.4, 37.28], [-1.77, 2.65, 37.27], [0.98, 3.57, 37.28], [-2.81, 5.41, 37.28], [0.96, 8.12, 35.34], [-3.72, 4.04, 35.35], [-0.06, 2.21, 35.2], [-0.86, 4.46, 35.21], [0.91, 8.38, 33.27], [-0.94, 4.75, 33.27], [-1.68, 2.74, 33.27], [0.07, 6.31, 33.26], [-2.69, 5.4, 33.27], [0.85, 3.57, 33.26], [-0.87, 4.46, 31.32], [-0.06, 2.21, 31.33], [-3.72, 4.04, 31.19], [0.97, 8.13, 31.19], [-0.96, 4.75, 29.27], [0.88, 8.37, 29.26], [0.21, 6.4, 29.31], [-1.77, 2.67, 29.2], [0.9, 3.54, 29.33], [-2.82, 5.51, 29.26], [1.17, 8.05, 27.31], [-3.68, 3.75, 27.06], [0.03, 1.96, 27.65], [-0.62, 4.77, 27.19], [1.09, 8.33, 25.31], [-1.05, 4.59, 25.41], [-1.79, 2.93, 25.64], [-0.08, 6.69, 24.95], [-2.79, 5.39, 25.61], [0.63, 3.73, 24.85], [-4.88, 6.1, 43.29], [1.48, 5.82, 43.24], [-1.77, 7.84, 43.21], [-2.36, 10.11, 43.18], [-4.53, 6.57, 41.32], [-2.78, 10.23, 41.34], [-3.77, 8.42, 41.44], [-5.1, 4.33, 41.2], [2.97, 7.54, 41.38], [-1.06, 8.79, 41.24], [-2.65, 9.94, 39.35], [-1.83, 7.69, 39.27], [1.72, 5.83, 39.19], [-4.54, 6.3, 39.23], [-2.75, 10.21, 37.28], [-4.61, 6.58, 37.28], [-5.34, 4.57, 37.28], [-3.6, 8.14, 37.27], [-0.86, 9.07, 37.28], [2.69, 7.24, 37.28], [-4.53, 6.29, 35.34], [1.77, 5.87, 35.35], [-1.89, 7.71, 35.2], [-2.69, 9.96, 35.21], [-4.58, 6.55, 33.27], [-2.78, 10.25, 33.27], [-3.51, 8.23, 33.27], [-5.43, 4.48, 33.26], [2.81, 7.24, 33.27], [-0.98, 9.07, 33.26], [-2.7, 9.96, 31.32], [-1.89, 7.7, 31.33], [1.77, 5.87, 31.19], [-4.52, 6.3, 31.19], [-2.7, 10.12, 29.24], [-4.56, 6.57, 29.24], [-5.47, 4.59, 29.18], [-3.74, 8.19, 29.34], [-0.82, 9.06, 29.27], [2.76, 7.28, 29.28], [-4.8, 6.6, 27.29], [1.8, 5.72, 27.47], [-1.9, 7.39, 26.63], [-2.96, 9.84, 27.15], [-4.9, 6.47, 25.29], [-2.64, 10.18, 25.36], [-3.54, 7.92, 24.91], [-5.46, 4.45, 25.61], [3.06, 7.27, 24.86], [-0.77, 9.28, 25.58]], "relaxed_positions_A": [[-0.0, 7.32, 7.29], [-1.83, 5.49, 7.11], [-1.83, 5.49, 9.72], [-3.66, 7.32, 9.8], [-3.66, 3.66, 12.36], [-1.83, 5.49, 12.36], [-1.83, 5.49, 14.95], [0.0, 3.66, 14.95], [-3.66, 3.66, 17.54], [-1.83, 5.49, 17.54], [-1.8, 5.46, 20.14], [-3.66, 3.66, 20.08], [-3.67, 3.67, 22.56], [-1.79, 5.28, 22.8], [-3.67, 3.66, 7.29], [-1.83, 9.15, 7.11], [-1.83, 9.16, 9.72], [-3.66, 10.99, 9.8], [-3.66, 7.33, 12.36], [-1.83, 9.16, 12.36], [-1.83, 9.16, 14.95], [0.0, 7.33, 14.95], [-3.66, 7.33, 17.54], [-1.83, 9.16, 17.54], [-1.86, 9.2, 20.15], [-3.6, 7.32, 20.16], [-3.53, 7.59, 22.8], [-1.88, 9.41, 22.82], [-3.67, 7.32, 7.29], [-5.5, 5.49, 7.11], [-5.49, 5.49, 9.72], [-0.0, 3.66, 9.8], [0.0, 0.0, 12.36], [-5.49, 5.49, 12.36], [-5.49, 5.49, 14.95], [-3.66, 3.66, 14.95], [0.0, 0.0, 17.54], [-5.49, 5.49, 17.54], [-5.47, 5.54, 20.13], [0.01, 0.06, 20.15], [3.42, 7.35, 22.78], [-5.3, 5.57, 22.76], [3.66, 7.32, 7.29], [1.83, 5.49, 7.11], [1.83, 5.49, 9.72], [-0.0, 7.32, 9.8], [0.0, 3.66, 12.36], [1.83, 5.49, 12.36], [1.83, 5.49, 14.95], [-3.66, 7.33, 14.95], [0.0, 3.66, 17.54], [1.83, 5.49, 17.54], [1.84, 5.49, 20.1], [-0.02, 3.61, 20.15], [0.22, 3.64, 22.78], [1.85, 5.48, 22.51], [-0.0, 3.66, 7.29], [-1.83, 1.83, 7.11], [-1.83, 1.83, 9.72], [-3.66, 3.66, 9.8], [0.0, 7.33, 12.36], [-1.83, 1.83, 12.36], [-1.83, 1.83, 14.95], [0.0, 0.0, 14.95], [0.0, 7.33, 17.54], [-1.83, 1.83, 17.54], [-1.86, 1.8, 20.13], [-0.06, 7.34, 20.17], [-0.07, 7.01, 22.81], [-2.03, 1.77, 22.78], [0.62, 7.93, 43.31], [-4.02, 3.99, 43.25], [0.06, 2.35, 43.23], [-0.53, 4.61, 43.19], [0.97, 8.4, 41.34], [-0.95, 4.73, 41.36], [-1.94, 2.93, 41.45], [0.39, 6.16, 41.22], [-2.52, 5.71, 41.4], [0.77, 3.29, 41.25], [-0.82, 4.45, 39.36], [0.0, 2.19, 39.29], [-3.77, 3.99, 39.21], [0.96, 8.13, 39.24], [-0.92, 4.72, 37.3], [0.89, 8.41, 37.3], [0.15, 6.4, 37.3], [-1.77, 2.64, 37.29], [0.98, 3.57, 37.3], [-2.81, 5.4, 37.29], [0.96, 8.12, 35.35], [-3.72, 4.04, 35.36], [-0.06, 2.21, 35.22], [-0.86, 4.46, 35.22], [0.91, 8.38, 33.28], [-0.95, 4.75, 33.28], [-1.68, 2.74, 33.28], [0.06, 6.31, 33.27], [-2.69, 5.4, 33.28], [0.85, 3.57, 33.27], [-0.87, 4.46, 31.33], [-0.06, 2.21, 31.34], [-3.72, 4.04, 31.2], [0.97, 8.13, 31.21], [-0.96, 4.75, 29.28], [0.89, 8.35, 29.27], [0.22, 6.39, 29.33], [-1.77, 2.67, 29.21], [0.9, 3.54, 29.35], [-2.83, 5.51, 29.27], [1.17, 8.04, 27.32], [-3.68, 3.75, 27.1], [0.01, 1.96, 27.64], [-0.61, 4.78, 27.2], [1.1, 8.32, 25.32], [-1.06, 4.59, 25.42], [-1.79, 2.93, 25.67], [-0.07, 6.7, 24.96], [-2.79, 5.39, 25.62], [0.62, 3.73, 24.86], [-4.88, 6.1, 43.31], [1.47, 5.82, 43.25], [-1.77, 7.84, 43.23], [-2.36, 10.11, 43.19], [-4.53, 6.57, 41.34], [-2.78, 10.23, 41.36], [-3.77, 8.42, 41.45], [-5.11, 4.33, 41.22], [2.97, 7.54, 41.4], [-1.06, 8.79, 41.25], [-2.65, 9.94, 39.36], [-1.83, 7.69, 39.29], [1.72, 5.83, 39.21], [-4.54, 6.3, 39.24], [-2.75, 10.21, 37.3], [-4.61, 6.58, 37.3], [-5.34, 4.57, 37.3], [-3.6, 8.14, 37.29], [-0.86, 9.07, 37.3], [2.69, 7.24, 37.29], [-4.54, 6.29, 35.35], [1.77, 5.87, 35.36], [-1.89, 7.7, 35.22], [-2.69, 9.96, 35.22], [-4.58, 6.55, 33.28], [-2.78, 10.24, 33.28], [-3.51, 8.23, 33.28], [-5.43, 4.48, 33.27], [2.81, 7.24, 33.28], [-0.98, 9.07, 33.27], [-2.7, 9.96, 31.33], [-1.89, 7.7, 31.34], [1.77, 5.87, 31.2], [-4.52, 6.3, 31.21], [-2.71, 10.12, 29.25], [-4.57, 6.56, 29.25], [-5.46, 4.59, 29.18], [-3.76, 8.2, 29.36], [-0.83, 9.05, 29.28], [2.76, 7.3, 29.3], [-4.8, 6.61, 27.3], [1.81, 5.68, 27.46], [-1.89, 7.39, 26.67], [-2.97, 9.83, 27.15], [-4.9, 6.47, 25.3], [-2.63, 10.17, 25.37], [-3.55, 7.91, 24.92], [-5.46, 4.45, 25.63], [3.07, 7.28, 24.88], [-0.78, 9.28, 25.6]], "largest_force_eV_per_A": 0.022}, "notes_on_the_results": {"warnings": ["In the joined cell, through much of the slab of Pb₂ZrTiO₆, some distances between neighbours have changed by about 0.3 Å beyond any strain, so it may no longer have the structure that is named.", "The comparison with measurements had no search of the whole zone, and took every spin–orbit shift from r²SCAN, so it doesn't test how the edges of Pb₂ZrTiO₆ are found here."]}, "run_times": ["structure search with the learned potential PET-MAD and D3 (170 atoms): 704 s on 16 vCPUs (AMD EPYC).", "r²SCAN+rVV10 potentials and edges of a bulk crystal in our DFT code, 2 runs (2 to 10 atoms): 3 to 7 s each on 16 vCPUs (AMD EPYC).", "HSE06 band edges of a bulk crystal in our DFT code, 2 runs (2 to 10 atoms): 4 to 39 s each on 16 vCPUs (AMD EPYC, Intel Xeon).", "r²SCAN+rVV10 relaxation of a slab in our DFT code, 5 runs (70 to 170 atoms): 21 to 233 s each on 16 vCPUs (AMD EPYC).", "r²SCAN+rVV10 single point of a slab in our DFT code, 5 runs (70 to 170 atoms): 38 to 339 s each on 16 vCPUs (AMD EPYC).", "HSE06 band edges of MgS, at listed points and over the zone, in our DFT code (2 atoms): 9 s on 16 vCPUs (AMD EPYC).", "HSE06 band edges of Pb₂ZrTiO₆, at listed points and over the zone, in our DFT code (10 atoms): 21 s on 16 vCPUs (AMD EPYC).", "HSE06 band edges of Pb₂ZrTiO₆ over the zone, without and with spin–orbit coupling, each started from r²SCAN, in our DFT code (10 atoms): 351 s on 16 vCPUs (Intel Xeon)."]}